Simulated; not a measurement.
{"formula": "Ce6MnSi2S14", "space_group": "P3", "property": "band gap", "method": {"name": "HSE06, without phonons or spin–orbit coupling", "program": "dft", "known_error": "In our tests on 44 magnetic insulators of 3d metals, HSE06 missed the measured gap, mostly an edge of absorption, by 0.7 eV on average, and was usually too wide."}, "notes": ["The least direct gap is taken within one spin.", "The remaining notes are on the crystal's structure and ground state.", "r²SCAN leaves the 4f electron of trivalent Ce at the Fermi level, which can make an insulator a metal. A partly filled 4f shell has several states in r²SCAN, and a calculation can end in one that is up to 0.1 eV per atom above the lowest.", "r²SCAN can choose the wrong magnetic order, or give one to a crystal that really has none."], "caution": "The crystal's structure or ground state is in some doubt; see the notes after the results.", "values": {"band_gap_eV": 2.3, "gap_type": "indirect", "valence_top_at": "M", "conduction_bottom_at": "K", "least_direct_gap_eV": 2.37, "least_direct_gap_at": "M"}, "structure": {"cell": {"a": 10.266, "c": 5.756}, "sites": [["Ce", "3d", 0.1245, 0.3573, 0], ["Ce", "3d", 0.3569, 0.2316, 0.4941], ["Mn", "1a", 0, 0, 0.7617], ["Si", "1b", "1/3", "2/3", 0.4151], ["Si", "1c", "2/3", "1/3", 0.9073], ["S", "1b", "1/3", "2/3", 0.7793], ["S", "1c", "2/3", "1/3", 0.2721], ["S", "3d", 0.0853, 0.2436, 0.5243], ["S", "3d", 0.1142, 0.5901, 0.2747], ["S", "3d", 0.2435, 0.1605, 1.0028], ["S", "3d", 0.5249, 0.1138, 0.7685]], "relaxed_in": "r²SCAN", "starting_structure": "a guess, made by putting other elements into another crystal's structure, and relaxing or resizing it with learned potentials"}, "ground_state": {"method": "r²SCAN", "program": "dft", "energy_above_hull_meV_per_atom": 0, "band_gap_eV": 0.82, "magnetic_order": "ferromagnetic", "kind_of_order_is_decided_in_this_method": false}, "notes_on_the_results": {"notes": ["At their nearest, the two edges' k-points lie 0.20 Å⁻¹ apart.", "Both edges belong to the majority spin.", "The remaining notes are on the crystal's structure and ground state.", "The magnetic order is undecided, since the lowest states are too close to rank with confidence.", "The magnetic order is in doubt, since the runs that ranked the orders may have filled the orbitals differently."]}, "run_times": {"this_property": ["HSE06 single point with band energies (23 atoms, 16 k-points, bands at 4 k-points, spin-polarised): 74 min on 16 vCPUs (Intel Xeon)."]}}